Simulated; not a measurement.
{"film": "amorphous In–Ga–Zn oxide (In:Ga:Zn = 2:1:1)", "defect": "one H in an oxygen vacancy", "series": "Single H atoms in oxygen vacancies in amorphous In–Ga–Zn oxide (In:Ga:Zn = 2:1:1), from site to site", "method": "Plane-wave PAW DFT in our DFT code, at the one k-point (¼, ¼, ¼) and at the film's own fixed lattice. r²SCAN found the structures, with the middle of a smooth cutoff at 330 eV in the searches and then at 540 eV. HSE06, DD-PBE0 and HISS are single points at those structures, at 510 eV. DD-PBE0 has 1/ε∞ = 0.267 of exact exchange, by the film's calculated ε∞, and HISS is a double range-separated hybrid. An even number of electrons was relaxed without spin, and then tested for a lower magnetic state in r²SCAN, but in the hybrids only at saddles with a narrow gap. \"HSE06, relaxed\" is no single point, but has each structure converged again in HSE06. At each charge DFT relaxed starting structures about the site, and for a full shell that stayed there a learned potential proposed more. The lowest form at the site was taken, which needn't be the lowest in the cell. Where hops were searched, it then settled, step by step, into any lower minimum that it reaches with its electrons kept, either over less than 0.2 eV or, if that minimum is no hop away, by a way no higher than its lowest hop. Values are for the settled form unless they say otherwise. Only forms with the H on metal were searched, and a hydroxyl beside trapped electrons may lie lower. Further electrons count as the defect's if a metal within 4.2 Å of the H has a good share of them, so their trap may be a new bond beside it. Some starts at −1 moved metals or an O by 1 to 3 Å to make room for one, and how fast such a form arises is unknown. The learned potential followed up only the first round of those starts, and only where that gave a new or lower form. A hop moves an O or H by over 1.5 Å to another site, or changes what an H is bonded to. It keeps any trapped electrons at every minimum and saddle on its way, and in r²SCAN has a barrier back of at least 0.15 eV. Its barrier is r²SCAN's highest saddle over the start, with no zero-point energy or correction for images. Where it has several, those within 0.1 eV of that one were tested too, and some lower ones, as where its prefactor is large. Its rate adds the waiting time over any of them that lengthens the wait by a quarter or more in some method. An untested one may still be the slowest. A rate is along that one way, and counts no time in any minimum but the start. A hop's end may fall further. A single hop may be undone, so these aren't the activation energies of diffusion. Climbing-image nudged elastic bands (NEBs) ran towards the likeliest neighbouring minima. A saddle was sought at each hump, and any that converged was relaxed down both sides, until saddles, or NEBs with no hump, joined the two ends, or a few rounds had run. The lowest hops found are given, with each sort of end in turn. Rates are from harmonic transition-state theory with quantum modes and no thermal expansion, times Skodje and Truhlar's tunnelling factor for a parabolic barrier. A prefactor is one saddle's rate divided by exp(−barrier/kT), so it includes the zero-point energy, which the barrier leaves out. Every method's rate has r²SCAN's prefactor, in which any other mode within 15 cm⁻¹ of zero counts as 15. The modes are the whole cell's, at the lower cutoff. Structures and charges are r²SCAN's. In, Ga and Zn count as bonded to O within 2.65, 2.35 and 2.5 Å, and to H within 2.45, 2.2 and 2.25. A bond to O is broken or made if it passes that by 0.15 Å on both sides. Coordinates are in Å from the O, the vacant site, the H or the middle of two H.", "film's_making": "The film is modelled by 8 cubic, periodic and stoichiometric cells of 171 atoms, with no surface and no hydrogen of their own. A learned potential cooled each from a melt, at 10 K/ps from 1,900 to 700 K, at no pressure. r²SCAN relaxed the cells to zero pressure, though a cube keeps a shear stress of about 1 GPa, and aged them: it put a vacancy (neutral, and +2) or a proton at each O, or a hydride beside each metal atom, relaxed, undid that and relaxed again, and kept any form that was over 0.04 eV lower with no O–O or metal–metal bond. A wider search can still find lower ones. A sputtered or ALD film isn't made so, and its structure may differ.", "known_errors": "At 34 sites r²SCAN's search was repeated with twice the effort and another seed. Of their 50 lowest barriers, 37 stayed within 0.05 eV. The rest moved by a median of 24%, and three several-fold, mostly as the defect began in another form. At the full cutoff and with opposite finite differences, 12 hops' r²SCAN prefactors moved by 0.08 of a decade (root mean square; 20%), but the harmonic approximation itself wasn't tested. Converged again in cells eight times as large, in r²SCAN at the lower cutoff, 61 barriers moved by 0.10 eV (root mean square; 12% of their mean), and most where the defect rearranges the film widely. Nine more had saddles whose filled level lay over r²SCAN's conduction edge or within 0.3 eV of it, and at least four of those ionised. Even with their electrons kept at the defect, the nine fell by 25% on average (17% in HSE06 at those structures), and two by over 75%. At the same structures, 31 r²SCAN barriers differed in VASP by 0.05 eV (root mean square; 6%). Against the RPA at the same structures, 36 barriers of defects with H were on average 12% lower in r²SCAN, and 7 to 8% in HSE06 and DD-PBE0, while HISS's scattered by 12%. For 24 of bare vacancies, the root mean square difference was 5% in HSE06 and DD-PBE0, 10% in r²SCAN and 14% in HISS.", "lab_check": "We found no measured barrier or rate that is known to be this defect's, so these values are unchecked. Models of films' anneals and transistors' drift that were built on like calculations have missed their tests against measurements.", "cell": {"atoms": "In36 Ga18 Zn18 O99", "side_Å": 13.01, "film's_density_g/cm³": 6.1}, "site": "cell 2, site 152 (InGa2), an O that was chosen at random, apart from its cell's others", "charges": [{"charge": "+1", "start": {"vacant_O_site_in_the_perfect_film": {"its_metals_(and_how_many_O_each_has)": "Ga at 1.83 Å (4 O), Ga at 1.88 Å (4 O), In at 2.12 Å (6 O)", "Bader_charge_e": -1.31, "electron's_potential_energy_over_the_mean_at_O_eV": -0.31}, "hydrogen_is": "H on metal", "hydrogen": [{"nearest_O_Å": 2.559, "its_metals": "Ga at 1.62 Å (3 O), In at 2.02 Å (5 O)", "Bader_charge_e": -0.43}]}, "search": "36 relaxations at neighbouring places, 39 NEBs and 41 saddles", "ionising": "It can give electrons to the conduction band, as it becomes a hydroxyl. In r²SCAN the lowest such way found has its top 1.66 eV over the start. That is only an upper bound, and has no rate, since the band lies well over its true edge at this k-point.", "hops": [{"hop": "from H on metal to a hydroxyl", "saddles_on_the_way": 1, "H_moves_Å": [2.52], "film's_change": {"furthest_move": "O by 0.86 Å", "move_over_0.5_Å": "1 O and 1 In", "bonds_broken": "1 In–O"}, "saddle": {"its_unstable_mode_moves_most": "H", "hydrogen": [{"nearest_O_Å": 1.347, "next_O_Å": 2.83, "between_those_O_Å": 3.81, "nearest_O's_metals": "Zn at 2.05 Å (4 O), In at 2.08 Å (5 O), In at 2.11 Å (5 O)", "its_metals": "Ga at 1.69 Å (3 O), In at 2.23 Å (5 O)", "Bader_charge_e": 0.03}], "atoms_within_3.5_Å_of_the_moving_H_xyz": "H 0.00 0.00 0.00; O -0.92 0.75 0.63; Ga 0.82 -1.40 -0.50; In 0.88 1.34 1.55; O -0.40 -2.28 -1.63; Zn -2.28 -0.31 1.75; O 1.07 -2.59 1.01; In -2.28 1.88 -0.48; O 1.58 2.73 -0.26; O 0.95 -0.07 3.21; O 2.31 -1.98 -1.56", "imaginary_wavenumber_cm⁻¹": 1094}, "end": {"hydrogen_is": "a hydroxyl", "hydrogen": [{"nearest_O_Å": 1.025, "next_O_Å": 1.55, "between_those_O_Å": 2.57, "nearest_O's_metals": "Zn at 2.07 Å (4 O), In at 2.09 Å (5 O), In at 2.36 Å (4 O)", "Bader_charge_e": 0.62}], "trapped_electrons": {"of_the_highest_filled_level": "Ga with 3 O has 19% (and gains 0.56 e), In with 4 O has 18% (and gains 0.59 e)", "closest_of_those_metals": "Ga–In at 2.68 Å, against 3.37 in the perfect film"}}, "end_over_the_start_eV": {"r²SCAN": -0.01, "HSE06": -0.16, "DD-PBE0": -0.15, "HISS": -0.08, "HSE06, relaxed": -0.16}, "barrier_eV": {"r²SCAN": 1.01, "HSE06": 1.08, "DD-PBE0": 1.1, "HISS": 1.27, "HSE06, relaxed": 1.09}, "barrier's_range_across_methods": {"eV": 0.26, "percent_of_their_mean": 24}, "zero-point_change_eV": -0.08, "rates": {"100 °C": {"prefactor_THz": 130.0, "log10_of_the_rate_per_second": {"r²SCAN": 0.5, "HSE06": -0.5, "DD-PBE0": -0.8, "HISS": -3.1, "HSE06, relaxed": -0.5}, "range_in_decades": 3.6, "H's_rate_over_D's": 3.3}, "250 °C": {"prefactor_THz": 50.0, "log10_of_the_rate_per_second": {"r²SCAN": 4.0, "HSE06": 3.3, "DD-PBE0": 3.1, "HISS": 1.5, "HSE06, relaxed": 3.2}, "range_in_decades": 2.5, "H's_rate_over_D's": 2.1}, "400 °C": {"prefactor_THz": 33.0, "log10_of_the_rate_per_second": {"r²SCAN": 6.0, "HSE06": 5.4, "DD-PBE0": 5.3, "HISS": 4.0, "HSE06, relaxed": 5.4}, "range_in_decades": 2.0, "H's_rate_over_D's": 1.8}}}, {"hop": "from H on metal to a hydroxyl", "saddles_on_the_way": 1, "H_moves_Å": [1.91], "film's_change": {"furthest_move": "In by 0.82 Å", "move_over_0.5_Å": "1 In", "bonds_broken": "1 In–O", "bonds_made": "2 In–O"}, "saddle": {"its_unstable_mode_moves_most": "H", "hydrogen": [{"nearest_O_Å": 1.429, "next_O_Å": 2.63, "between_those_O_Å": 3.28, "nearest_O's_metals": "Ga at 1.87 Å (4 O), In at 2.14 Å (5 O)", "its_metals": "Ga at 1.91 Å (3 O), In at 2.20 Å (5 O)", "Bader_charge_e": -0.04}], "atoms_within_3.5_Å_of_the_moving_H_xyz": "H 0.00 0.00 0.00; O 1.27 0.64 -0.19; Ga -1.33 -1.29 -0.46; In -1.33 1.08 1.38; Ga 0.65 1.83 -1.48; O 0.09 -2.08 -1.62; O -0.69 2.68 -0.40; In 2.68 -0.61 0.83; O -0.33 1.07 -2.81; O -1.21 -2.60 0.97; O -3.11 0.42 0.47; O 1.88 -0.05 2.71; O 0.06 2.25 2.42; Zn -0.48 -1.91 2.71; O 2.07 -2.61 0.74; In 0.56 -0.79 -3.29; O -1.31 -0.21 3.18", "imaginary_wavenumber_cm⁻¹": 1282}, "end": {"hydrogen_is": "a hydroxyl", "hydrogen": [{"nearest_O_Å": 0.968, "next_O_Å": 2.54, "between_those_O_Å": 3.2, "nearest_O's_metals": "Ga at 1.92 Å (4 O), In at 2.28 Å (6 O)", "Bader_charge_e": 0.55}], "trapped_electrons": {"of_the_highest_filled_level": "Ga with 3 O has 19% (and gains 0.64 e), In with 4 O has 14% (and gains 0.52 e)", "closest_of_those_metals": "Ga–In at 2.73 Å, against 3.37 in the perfect film"}}, "end_over_the_start_eV": {"r²SCAN": 0.1, "HSE06": 0.06, "DD-PBE0": 0.07, "HISS": 0.2, "HSE06, relaxed": 0.04}, "barrier_eV": {"r²SCAN": 1.09, "HSE06": 1.17, "DD-PBE0": 1.21, "HISS": 1.46, "HSE06, relaxed": 1.17}, "barrier's_range_across_methods": {"eV": 0.37, "percent_of_their_mean": 30}, "zero-point_change_eV": -0.11, "rates": {"100 °C": {"prefactor_THz": 3100.0, "log10_of_the_rate_per_second": {"r²SCAN": 0.8, "HSE06": -0.3, "DD-PBE0": -0.8, "HISS": -4.2, "HSE06, relaxed": -0.3}, "range_in_decades": 5.0, "H's_rate_over_D's": 4.4}, "250 °C": {"prefactor_THz": 790.0, "log10_of_the_rate_per_second": {"r²SCAN": 4.4, "HSE06": 3.6, "DD-PBE0": 3.3, "HISS": 0.8, "HSE06, relaxed": 3.6}, "range_in_decades": 3.6, "H's_rate_over_D's": 2.3}, "400 °C": {"prefactor_THz": 470.0, "log10_of_the_rate_per_second": {"r²SCAN": 6.5, "HSE06": 5.9, "DD-PBE0": 5.6, "HISS": 3.7, "HSE06, relaxed": 5.9}, "range_in_decades": 2.8, "H's_rate_over_D's": 1.9}}}, {"hop": "H moves among the metals", "saddles_on_the_way": 1, "H_moves_Å": [3.02], "film's_change": {"furthest_move": "O by 0.95 Å", "move_over_0.5_Å": "1 O", "bonds_broken": "1 In–O", "bonds_made": "1 Ga–O"}, "saddle": {"its_unstable_mode_moves_most": "H", "hydrogen": [{"nearest_O_Å": 2.061, "its_metals": "In at 1.74 Å (4 O)", "Bader_charge_e": -0.28}], "atoms_within_3.5_Å_of_the_moving_H_xyz": "H 0.00 0.00 0.00; In 0.24 -0.65 1.59; O 1.48 1.20 -0.78; O -1.30 -1.98 0.23; In -2.50 -0.28 -0.60; O -0.83 1.17 2.32; In -0.17 2.38 -1.53; O -1.63 0.93 -2.18; O 1.80 0.52 2.39; Ga 2.67 0.03 -1.63; In 2.22 2.04 0.96; O 1.41 -0.70 -2.78; Ga -1.53 2.56 1.33; O -2.80 1.76 0.19; Ga -0.18 -3.32 -0.55; O -0.26 3.40 0.34", "imaginary_wavenumber_cm⁻¹": 292}, "end": {"hydrogen_is": "H on metal", "hydrogen": [{"nearest_O_Å": 2.294, "Bader_charge_e": -0.38}]}, "end_over_the_start_eV": {"r²SCAN": 1.15, "HSE06": 1.09, "DD-PBE0": 1.09, "HISS": 1.14, "HSE06, relaxed": 1.08}, "barrier's_range_across_methods": {"eV": 0.12, "percent_of_their_mean": 7}, "zero-point_change_eV": -0.03, "rates": {"100 °C": {"prefactor_THz": 24.0, "log10_of_the_rate_per_second": {"r²SCAN": -10.5, "HSE06": -9.9, "DD-PBE0": -10.1, "HISS": -11.5, "HSE06, relaxed": -9.9}, "range_in_decades": 1.6, "H's_rate_over_D's": 1.6}, "250 °C": {"prefactor_THz": 20.0, "log10_of_the_rate_per_second": {"r²SCAN": -3.7, "HSE06": -3.3, "DD-PBE0": -3.4, "HISS": -4.4, "HSE06, relaxed": -3.3}, "range_in_decades": 1.1, "H's_rate_over_D's": 1.4}, "400 °C": {"prefactor_THz": 19.0, "log10_of_the_rate_per_second": {"r²SCAN": 0.0, "HSE06": 0.3, "DD-PBE0": 0.3, "HISS": -0.5, "HSE06, relaxed": 0.4}, "range_in_decades": 0.9, "H's_rate_over_D's": 1.4}}}]}], "note_on_the_runs": "A run of rough relaxations has up to four, with the time of all and the steps of the longest.", "run_times": ["rough r²SCAN relaxations of a search, in our DFT code, 9 runs (171 atoms): 340 to 607 s each on 8 vCPUs (AMD EPYC).", "rough r²SCAN bands, with their saddles and descents, in our DFT code, 39 runs (171 atoms): 179 to 2,832 s each on 8 vCPUs (AMD EPYC, Intel Xeon).", "r²SCAN saddle search and single point, in our DFT code, 4 runs (171 atoms): 280 to 378 s each on 8 vCPUs (AMD EPYC).", "single points in HSE06, DD-PBE0, HISS, with the search for lower states, in our DFT code, 6 runs (171 atoms): 40 to 56 s each on one H200.", "HSE06 saddle search and single point, in our DFT code, 2 runs (171 atoms): 35 to 36 s each on one H200.", "r²SCAN relaxation and single point, in our DFT code, 3 runs (171 atoms): 212 to 269 s each on 8 vCPUs (AMD EPYC).", "HSE06 relaxation and single point, in our DFT code, 2 runs (171 atoms): 28 to 30 s each on one H200.", "the whole cell's rough r²SCAN force constants, by finite differences, in our DFT code, 4 runs (171 atoms): 164 to 196 s each on one H200.", "HSE06 saddle search and single point, in our DFT code (171 atoms): 36 s on one H100.", "HSE06 relaxation and single point, in our DFT code (171 atoms): 26 s on one H100."]}